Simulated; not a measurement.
{"material": "Cmcm Y₃Ge₄(001) on P-43m Cu₃NbS₄(110)", "family": "metals on semiconductors and insulators", "design": {"substrate": "Cu3NbS4", "film": "Y3Ge4", "fit": 1}, "method": "One abrupt interface between two stoichiometric slabs in vacuum, at 0 K, with the film strained to the substrate. Indices are on the axes of each space group's standard setting. Each crystal was relaxed beforehand in r²SCAN+rVV10 in VASP. The learned potential PET-MAD ranked its faces and endings, and with D3 chose the arrangement, and but for magnetic metals and some other magnets set the film's thinning and inner displacements and each slab's far face, which DFT holds as they are. r²SCAN+rVV10 in our DFT code (PAW, 480 eV, dipole correction) relaxed up to 6 Å on each side of the interface, and the same atoms of each slab alone, for up to three pairs of endings. The values are those of the pair with the highest work of separation less the cost of its two cuts, which is the potential's less what the bare slabs gain in DFT. That pair's bare substrate is then looked up in a table, made once beforehand, of the slabs that this library's calculations relaxed for the same cut of that face. The lowest in the same cell and on the same k-mesh is taken, unless one on another mesh, or in a smaller cell that tiles this one, is clearly lower. Any with more paired anions is passed over. The table's slab is run as it stands, in this cell and on this k-mesh, and here it's 0.14 J/m² lower than the search's own. So the work of separation, the substrate's bare levels and the dipole are that slab's. The bare film is the search's own, and may not be its lowest. The field that carries the joined cell's band edges to the interface is still fitted with the search's own slab. Band edges are those of the unstrained bulk crystals in HSE06, plus any spin–orbit shift, lined up by the atoms' potentials in each slab's middle, and followed to the interface along any field there. The spin–orbit shifts of Cu₃NbS₄ are from r²SCAN in VASP.", "check_against_measurements": {"summary": "The barriers were compared with published measurements on 249 pairs, whatever face was measured and with a pair's two barriers related by its measured gap, and were 0.45 eV off for electrons and 0.53 for holes (root mean square), with the largest misses on wide gaps. Their differences between two substrates under one metal beat predicting none, though for electrons only narrowly without the gaps of over 5 eV, but those between two metals on one substrate didn't: they were 0.44 eV off against 0.38, though 70% of those measured at 0.2 eV or more had the right sign. The works were compared with those of 62 pairs, mostly from liquid drops on ceramics or glass and then raised by 28% (the median by which the solid metals' calculated surface energies exceed their liquids' measured surface tensions), and were 0.76 J/m² too high on average, most of all on nitrides, SiC and diamond, and their differences were worse than predicting none (1.04 against 0.54 J/m²). The dipole is unchecked. Where two metals' barriers were calculated to differ by 0.65 eV or more, the measured difference was typically a third of that, so a ranking of metals is the calculation's, and may not hold in real contacts. The 25 electron barriers that were calculated at 0.6 eV or less, with 1.5 eV or more for holes, were 0.5 eV too low on average. About a fifth of the library was added after this comparison: most of its magnets, ordered alloys and semimetals, every crystal of over 24 atoms, and those with Pr, Nd or a noble gas. Eleven electron barriers with those metals, seven of them Cr's, were then 0.77 eV off, or 0.43 without Cr on BN, which was 2.2 eV too low. Three more were stopped unfinished.", "properties": {"electron barrier": {"bar": "missed, with an error in a change of substrate of 0.63 eV, against a bar of 0.40 and 1.31 for predicting no change", "least_change_taken_as_resolved": "0.65 eV"}, "hole barrier": {"bar": "missed, with an error in a change of substrate of 0.80 eV, against a bar of 0.40 and 1.71 for predicting no change", "least_change_taken_as_resolved": "0.8 eV"}}, "failed": {"a barrier's change between two metals on one substrate": "an error of 0.44 eV, against a bar of 0.40 and 0.38 for predicting no change", "work of separation": "an error in a change of 1.04 J/m², against a bar of 0.45 and 0.54 for predicting no change"}}, "known_limit": "Against measurements of liquid metals on crystals with a gap, this method's works of separation did worse than predicting no change. They are those of ideal, clean faces, and can be many times the measured ones, above all on diamond, SiC and nitrides.", "warnings": ["Nothing tests how far the two crystals would react in time, or whether this interface could be grown. Other faces, endings or oxygen contents can give very different values."], "caution": "Some of these results are doubtful; see the notes after them.", "substrate": {"formula": "Cu3NbS4", "space_group": "P-43m", "lattice_lengths_A": [5.448, 5.448, 5.448], "face": "(110)", "cells_in_the_ending": 1, "outer_planes_before_relaxing": "CuS, CuNbS₂ at 1.9 Å (the cut goes through a plane of Cu₂S₂, and leaves it partly filled, with CuS)", "on_the_relaxed_bare_face": "each element's outermost atom lies at a depth of 0.0 Å for S, 1.7 Å for Nb and 1.8 Å for Cu", "hse06_gap_eV": 2.58, "r2scan_rvv10_gap_without_spin_orbit_coupling_eV": 1.81, "spin_orbit_coupling_included": true, "bare_ionisation_energy_eV": 7.41, "bare_electron_affinity_eV": 4.83}, "film": {"formula": "Y3Ge4", "space_group": "Cmcm", "lattice_lengths_A": [4.066, 10.633, 14.208], "face": "(001)", "cells_in_the_ending": 1, "outer_planes_before_relaxing": "YGe, YGe at 2.2 Å", "on_the_relaxed_bare_face": "each element's outermost atom lies at a depth of 0.0 Å for Y and 0.0 Å for Ge", "note": "The lattice lengths are the unstrained crystal's, and the bare levels the strained film's.", "bare_work_function_eV": 2.89}, "fit": "4 cells of Y₃Ge₄(001) on 2 of Cu₃NbS₄(110), with [1-10] along [001], in 83.9 Å² and 136 atoms; the film is strained by +1.5% and −4.3% in the plane and +1.4% along its normal", "values": {"electron_barrier_eV": 0.93, "hole_barrier_eV": 1.65, "work_of_separation_J_per_m2": 1.35, "shortest_distance_across_A": 2.37, "interface_dipole_eV": -2.87}, "standard_errors": {}, "definitions": {"electron_barrier_eV": "The substrate's conduction edge less the Fermi level.", "hole_barrier_eV": "The Fermi level less the substrate's valence edge.", "work_of_separation_J_per_m2": "The energy to part the interface into two relaxed slabs, with the film still strained.", "shortest_distance_across_A": "The shortest distance between an atom of the substrate and one of the film.", "interface_dipole_eV": "How far joining raises the film's levels against the substrate's, from where a common vacuum level puts them."}, "search": ["the learned potential PET-MAD, with D3's dispersion, relaxed 96 placings of 3 pairs of endings, and has a work of separation of 1.68 J/m² for this one, against its own bare slabs", "Cu₃NbS₄ ends, before relaxing and in one cell of its face, in CuS, CuNbS₂ at 1.9 Å (the cut goes through a plane of Cu₂S₂, and leaves it partly filled, with CuS)", "Y₃Ge₄ ends, before relaxing and in one cell of its face, in YGe, YGe at 2.2 Å"], "other_endings": ["with Y₃Ge₄ ending in YGe, Ge at 1.5 Å, YGe at 3.0 Å, the search's own cells rank 0.28 J/m² behind in the same DFT, and that pair was taken no further", "with Y₃Ge₄ ending in Ge, YGe at 1.5 Å, the search's own cells rank 0.58 J/m² behind in the same DFT, and that pair was taken no further"], "bonding": "shortest distance across 2.37 Å (Ge–Cu, the film's atom first); contacts within 1.17 times their covalent radii and 0.7 Å of both atoms' shortest: Ge–Cu 4.8 per nm² at 2.37–2.42 Å, Y–S 7.1 per nm² at 2.56–2.88 Å, Y–Cu 6.0 per nm² at 2.87–3.36 Å, Ge–Nb 1.2 per nm² at 2.99 Å", "structure": {"cell_A": [[5.448, 0.0, 0.0], [0.0, 15.409, 0.0], [0.0, 0.0, 46.08]], "symbols": "Cu S Cu Nb S S S Cu Cu S Cu Nb S S S Cu Cu S Cu Nb S S S Cu Cu S Cu Nb S S S Cu Cu S Cu Nb S S S Cu Cu S Cu Nb S S S Cu Cu S Cu Nb S S S Cu Cu S Cu Nb S S S Cu Cu S Cu Nb S S S Cu Cu S Cu Nb S S S Cu Ge Y Ge Y Ge Ge Y Ge Y Ge Y Ge Ge Y Ge Y Ge Y Ge Ge Y Ge Y Ge Y Ge Ge Y Ge Y Ge Y Ge Ge Y Ge Y Ge Y Ge Ge Y Ge Y Ge Y Ge Ge Y Ge Y Ge Y Ge Ge Y", "substrate_atoms": 80, "positions_from_the_learned_potential_A": [[2.97, 5.98, 7.02], [4.18, 4.19, 6.58], [0.01, 3.94, 8.5], [2.74, 3.85, 8.4], [1.4, 5.81, 8.58], [1.36, 2.04, 8.47], [4.03, 3.81, 10.32], [2.67, 1.93, 10.37], [2.77, 5.74, 10.43], [4.06, 0.0, 10.44], [0.0, 0.0, 12.32], [2.72, 0.0, 12.32], [1.39, 1.89, 12.32], [1.39, 5.82, 12.32], [4.06, 0.0, 14.21], [2.72, 5.78, 14.25], [2.72, 1.93, 14.25], [4.06, 3.85, 14.29], [0.0, 3.85, 16.17], [2.72, 3.85, 16.17], [1.39, 5.74, 16.17], [1.39, 1.96, 16.17], [4.06, 3.85, 18.06], [2.72, 1.93, 18.1], [2.72, 5.78, 18.1], [4.06, 0.0, 18.14], [0.0, 0.0, 20.03], [2.72, 0.0, 20.03], [1.39, 1.89, 20.03], [1.39, 5.82, 20.03], [4.05, 0.05, 21.92], [2.52, 5.85, 22.05], [2.58, 1.87, 21.98], [3.66, 3.87, 22.01], [5.11, 3.63, 23.66], [2.32, 3.76, 23.94], [0.88, 5.65, 23.74], [1.1, 1.79, 23.73], [3.89, 2.96, 25.5], [0.94, 5.97, 25.94], [2.97, 13.69, 7.02], [4.18, 11.9, 6.58], [0.01, 11.64, 8.5], [2.74, 11.55, 8.4], [1.4, 13.51, 8.58], [1.36, 9.74, 8.47], [4.03, 11.52, 10.32], [2.67, 9.63, 10.37], [2.77, 13.44, 10.43], [4.06, 7.7, 10.44], [0.0, 7.7, 12.32], [2.72, 7.7, 12.32], [1.39, 9.59, 12.32], [1.39, 13.52, 12.32], [4.06, 7.7, 14.21], [2.72, 13.48, 14.25], [2.72, 9.63, 14.25], [4.06, 11.56, 14.29], [0.0, 11.56, 16.17], [2.72, 11.56, 16.17], [1.39, 13.44, 16.17], [1.39, 9.67, 16.17], [4.06, 11.56, 18.06], [2.72, 9.63, 18.1], [2.72, 13.48, 18.1], [4.06, 7.7, 18.14], [0.0, 7.7, 20.03], [2.72, 7.7, 20.03], [1.39, 9.59, 20.03], [1.39, 13.52, 20.03], [4.07, 7.67, 21.91], [2.8, 13.45, 21.97], [3.09, 9.85, 21.72], [4.35, 11.76, 21.85], [0.65, 11.53, 23.26], [3.33, 11.51, 23.99], [1.85, 13.48, 24.1], [2.03, 9.69, 23.67], [5.19, 10.57, 25.13], [3.26, 13.73, 25.91], [2.41, 14.23, 39.5], [3.8, 11.42, 38.41], [5.18, 8.69, 38.16], [1.09, 10.36, 36.13], [3.68, 9.29, 36.2], [5.18, 8.69, 34.15], [3.84, 11.41, 33.94], [2.9, 14.01, 32.56], [4.66, 8.9, 31.21], [3.34, 11.62, 30.96], [1.96, 9.91, 29.02], [4.81, 11.04, 28.87], [3.08, 11.6, 27.06], [4.68, 8.77, 26.9], [1.05, 10.38, 39.5], [2.44, 7.57, 38.41], [3.82, 4.84, 38.16], [5.18, 6.51, 36.13], [2.32, 5.43, 36.2], [3.82, 4.84, 34.15], [2.48, 7.56, 33.94], [1.54, 10.16, 32.56], [3.35, 5.01, 31.21], [1.97, 7.75, 31.05], [0.66, 6.05, 29.03], [3.47, 7.15, 29.06], [2.01, 7.78, 27.02], [3.48, 5.1, 26.97], [5.14, 6.52, 39.5], [1.08, 3.71, 38.41], [2.46, 0.99, 38.16], [3.82, 2.66, 36.13], [0.95, 1.58, 36.2], [2.46, 0.99, 34.15], [1.12, 3.71, 33.94], [0.18, 6.3, 32.56], [1.97, 1.16, 31.18], [0.64, 3.85, 31.0], [4.78, 2.18, 28.85], [2.2, 3.32, 29.02], [0.78, 3.83, 27.03], [1.94, 1.2, 26.36], [3.77, 2.67, 39.5], [5.17, 15.27, 38.41], [1.1, 12.55, 38.16], [2.45, 14.21, 36.13], [5.04, 13.14, 36.2], [1.09, 12.55, 34.15], [5.2, 15.26, 33.94], [4.26, 2.45, 32.56], [0.58, 12.74, 31.19], [4.72, 0.05, 30.94], [3.33, 13.81, 28.93], [0.7, 14.83, 28.84], [4.7, 0.02, 26.8], [0.53, 12.71, 26.54]], "relaxed_positions_A": [[2.97, 5.98, 7.02], [4.18, 4.19, 6.58], [0.01, 3.94, 8.5], [2.74, 3.85, 8.4], [1.4, 5.81, 8.58], [1.36, 2.04, 8.47], [4.03, 3.81, 10.32], [2.67, 1.93, 10.37], [2.77, 5.74, 10.43], [4.06, 0.0, 10.44], [0.0, 0.0, 12.32], [2.72, 0.0, 12.32], [1.39, 1.89, 12.32], [1.39, 5.82, 12.32], [4.06, 0.0, 14.21], [2.72, 5.78, 14.25], [2.72, 1.93, 14.25], [4.06, 3.85, 14.29], [0.0, 3.85, 16.17], [2.72, 3.85, 16.17], [1.39, 5.74, 16.17], [1.39, 1.96, 16.17], [4.06, 3.85, 18.06], [2.72, 1.93, 18.1], [2.72, 5.78, 18.1], [4.06, 0.0, 18.14], [0.0, 0.0, 20.03], [2.72, 0.0, 20.03], [1.39, 1.89, 20.03], [1.39, 5.82, 20.03], [4.06, 0.06, 21.91], [2.47, 5.86, 22.08], [2.57, 1.88, 22.0], [3.61, 3.89, 22.05], [5.08, 3.61, 23.68], [2.27, 3.77, 24.0], [0.82, 5.64, 23.74], [1.06, 1.79, 23.71], [3.87, 2.9, 25.51], [0.98, 5.92, 25.95], [2.97, 13.69, 7.02], [4.18, 11.9, 6.58], [0.01, 11.64, 8.5], [2.74, 11.55, 8.4], [1.4, 13.51, 8.58], [1.36, 9.74, 8.47], [4.03, 11.52, 10.32], [2.67, 9.63, 10.37], [2.77, 13.44, 10.43], [4.06, 7.7, 10.44], [0.0, 7.7, 12.32], [2.72, 7.7, 12.32], [1.39, 9.59, 12.32], [1.39, 13.52, 12.32], [4.06, 7.7, 14.21], [2.72, 13.48, 14.25], [2.72, 9.63, 14.25], [4.06, 11.56, 14.29], [0.0, 11.56, 16.17], [2.72, 11.56, 16.17], [1.39, 13.44, 16.17], [1.39, 9.67, 16.17], [4.06, 11.56, 18.06], [2.72, 9.63, 18.1], [2.72, 13.48, 18.1], [4.06, 7.7, 18.14], [0.0, 7.7, 20.03], [2.72, 7.7, 20.03], [1.39, 9.59, 20.03], [1.39, 13.52, 20.03], [4.07, 7.68, 21.9], [2.82, 13.47, 21.99], [3.09, 9.88, 21.71], [4.36, 11.78, 21.86], [0.64, 11.61, 23.35], [3.33, 11.51, 24.04], [1.85, 13.5, 24.11], [1.99, 9.74, 23.63], [5.17, 10.5, 25.13], [3.29, 13.71, 25.92], [2.44, 14.18, 39.48], [3.83, 11.37, 38.39], [5.21, 8.65, 38.14], [1.12, 10.32, 36.11], [3.71, 9.24, 36.18], [5.21, 8.65, 34.13], [3.87, 11.36, 33.92], [2.93, 13.96, 32.54], [4.65, 8.87, 31.21], [3.34, 11.58, 30.95], [1.94, 9.87, 29.03], [4.79, 11.03, 28.83], [3.06, 11.56, 27.01], [4.72, 8.72, 26.91], [1.08, 10.33, 39.48], [2.47, 7.52, 38.39], [3.85, 4.79, 38.14], [5.21, 6.46, 36.11], [2.35, 5.39, 36.18], [3.85, 4.8, 34.13], [2.51, 7.51, 33.92], [1.57, 10.11, 32.54], [3.33, 4.98, 31.21], [1.96, 7.71, 31.04], [0.66, 6.01, 29.02], [3.46, 7.14, 29.04], [2.05, 7.74, 27.02], [3.53, 5.07, 26.96], [5.17, 6.48, 39.48], [1.11, 3.67, 38.39], [2.49, 0.94, 38.14], [3.85, 2.61, 36.11], [0.98, 1.54, 36.18], [2.49, 0.94, 34.13], [1.15, 3.66, 33.92], [0.21, 6.26, 32.54], [1.96, 1.13, 31.17], [0.63, 3.82, 30.97], [4.78, 2.14, 28.87], [2.2, 3.3, 29.0], [0.81, 3.79, 27.01], [1.96, 1.13, 26.33], [3.8, 2.62, 39.48], [5.2, 15.22, 38.39], [1.13, 12.5, 38.14], [2.48, 14.17, 36.11], [5.07, 13.09, 36.18], [1.12, 12.5, 34.13], [5.23, 15.22, 33.92], [4.29, 2.41, 32.54], [0.57, 12.72, 31.19], [4.71, 0.02, 30.93], [3.34, 13.78, 28.95], [0.71, 14.82, 28.8], [4.72, 0.02, 26.8], [0.52, 12.69, 26.54]], "largest_force_eV_per_A": 0.028}, "notes_on_the_results": {"warnings": ["Cu₃NbS₄'s bare levels, and so the dipole, are those of its partly filled plane, and may be far from a real surface's. So may the line-up, where the crystals hardly bond.", "The joined cell has rearranged, moving an atom of Cu in Cu₃NbS₄ by 1.8 Å, and another search could end elsewhere.", "The crystals have begun to react or mix, and the values include that. These atoms have lost at least half of their shortest bonds to their own crystal, and are bonded to the other: 2 Cu of Cu₃NbS₄ (from S to Ge).", "Alone, the slab of Cu₃NbS₄ has rearranged, moving an atom of Cu by 3.8 Å. Its bare levels are that slab's, and the work is measured against it.", "The method joins the film to the table's slab again only where under 0.5 J/m² of work is left, so this joined cell is the search's own, and may not be the lowest. A lower one would have a higher work, and could have another line-up and dipole.", "The comparison with measurements had each search's own bare slabs and joined cell, so it doesn't test a work that is found this way."]}, "run_times": ["structure search with the learned potential PET-MAD and D3 (136 atoms): 302 s on 16 vCPUs (AMD EPYC).", "r²SCAN+rVV10 potentials and edges of a bulk crystal in our DFT code (8 atoms): 8 s on 16 vCPUs (Intel Xeon).", "HSE06 band edges of a bulk crystal in our DFT code (8 atoms): 28 s on 16 vCPUs (AMD EPYC).", "r²SCAN+rVV10 relaxation of a slab in our DFT code, 7 runs (56 to 136 atoms): 95 to 958 s each on 16 vCPUs (Intel Xeon).", "r²SCAN+rVV10 single point of a slab in our DFT code, 7 runs (56 to 136 atoms): 76 to 778 s each on 16 vCPUs (Intel Xeon).", "r²SCAN+rVV10 single point of the table's slab in our DFT code (80 atoms): 114 s on 16 vCPUs (Intel Xeon).", "HSE06 band edges of Cu₃NbS₄, at listed points and over the zone, in our DFT code (8 atoms): 17 s on 16 vCPUs (AMD EPYC)."]}